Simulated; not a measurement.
{"property": "segregation of a dopant, solute or vacancy to a planar fault", "host": "SiC", "host_structure": "4H", "fault": "single Shockley stacking fault (3,1) on (0 0 0 1)", "guest": "Si on a site of C, neutral", "series": ["Guests on sites of C at the single Shockley stacking fault (3,1) on (0 0 0 1) in 4H-SiC"], "definition": "A segregation energy is that of the cell with the guest at a site, less that with it at the reference, 13.5 Å from the fault's middle. A negative one means that the fault binds the guest. The fault's numbers are Zhdanov's, counted towards the Si face. The record is for this charge alone, which needn't be the stable one. The perfect crystal has two unlike sites, and the reference is the lower, which is cubic. Far from the fault the hexagonal one lies 0.041 eV higher in r²SCAN, and that much of such a site's energy isn't the fault's doing.", "method": "r²SCAN in VASP 6.6.1, with plane waves and PAW, in a fixed periodic cell of 288 sites, in which the faults lie 30 Å apart and the guest 10.7 Å from its images. The learned potential PET-MAD, which knows no charge, relaxed 24 starts, with the guest or its neighbours pushed off each site. r²SCAN relaxed every atom, from each ideal site, shaken and without symmetry. It took the PAW files C and Si, and our own optimiser moved the atoms. Any Bader charges are critic2's, on VASP's grid, and any moments are within the PAW spheres. The plane waves had a cutoff of 500 eV, with Gaussian smearing of 0.01 eV, and energies are taken to zero width. The k-mesh was 2×2×1, shifted off Γ. Each final structure was run with and without spin, unless it had closed shells and a gap of over 0.4 eV, and the lower state kept. HSE06 and PBEsol repeated the main sites as single points on r²SCAN's structures, at 500 and 500 eV. The structures were scaled by 1.001 for PBEsol, which brings the pure host to that functional's own volume. HSE06 began from r²SCAN's spin, at the one k-point (¼, ¼, ¼) and with a coarser grid for the orbitals, and its energies add r²SCAN's change from those to its own mesh and grid. There is no spin–orbit coupling, and no vibration or temperature. Neighbours are listed out to 2.30 Å, or to 1.22 times the nearest one's distance if that is more. The clean fault's and the perfect crystal's values are from smaller cells, with their own meshes and cutoffs.", "known_errors": "No segregation energy has been checked against a measurement. Wider or longer cells moved ten guests' energies by 0.003 eV (3%) on average, and at most by 0.019. A search with about three times the starts, and harder shakes, changed one of 32 cases drawn at random by over 0.01 eV: an interstitial H, by 0.08. None of those guests had a lone pair. Any checks and tests that are quoted were made in another program, our DFT code, on like cells. On 33 cases in semiconductors, the two programs' segregation energies differed on average by 0.005 eV (2%) in r²SCAN and 0.004 (2%) in HSE06, and at most by 0.04 of 1.5 eV.", "segregation_energy_on_the_site_nearest_the_fault's_middle_eV": {"r2SCAN": 0.007, "HSE06": 0.007, "PBEsol": 0.009}, "agreement": "Every method is within 0.01 of zero.", "sites": [{"height_ang": 0.94, "segregation_energy_eV": {"r2SCAN": 0.007, "HSE06": 0.007, "PBEsol": 0.009}, "r2SCAN": {"without_the_guest": {"stacking": "cubic", "neighbours_ang": "4 Si at 1.885"}, "neighbours_ang": "4 Si at 2.146", "move_off_the_site_ang": 0.02, "gap_on_a_mesh_that_misses_the_band_edges_eV": 2.39}}, {"height_ang": -1.58, "segregation_energy_eV": {"r2SCAN": 0.025, "HSE06": 0.02, "PBEsol": 0.029}, "r2SCAN": {"without_the_guest": {"stacking": "cubic", "neighbours_ang": "3 Si at 1.883, 1 Si at 1.888"}, "neighbours_ang": "3 Si at 2.143, 1 Si at 2.151", "move_off_the_site_ang": 0.01, "gap_on_a_mesh_that_misses_the_band_edges_eV": 2.37}}, {"height_ang": 3.46, "segregation_energy_eV": {"r2SCAN": 0.019}, "r2SCAN": {"without_the_guest": {"stacking": "hexagonal", "neighbours_ang": "3 Si at 1.884, 1 Si at 1.893"}, "neighbours_ang": "3 Si at 2.145, 1 Si at 2.159", "move_off_the_site_ang": 0.01, "gap_on_a_mesh_that_misses_the_band_edges_eV": 2.38}}, {"height_ang": -4.09, "segregation_energy_eV": {"r2SCAN": 0.036}, "r2SCAN": {"without_the_guest": {"stacking": "hexagonal", "neighbours_ang": "3 Si at 1.882, 1 Si at 1.894"}, "neighbours_ang": "3 Si at 2.142, 1 Si at 2.163", "move_off_the_site_ang": 0.0, "gap_on_a_mesh_that_misses_the_band_edges_eV": 2.33}}, {"height_ang": 13.53, "role": "the reference", "stands_at_eV": 0.0, "r2SCAN": {"without_the_guest": {"stacking": "cubic", "neighbours_ang": "4 Si at 1.886"}, "neighbours_ang": "4 Si at 2.147", "move_off_the_site_ang": 0.02, "gap_on_a_mesh_that_misses_the_band_edges_eV": 2.38}}, {"height_ang": -14.16, "segregation_energy_eV": {"r2SCAN": 0.041}, "r2SCAN": {"without_the_guest": {"stacking": "hexagonal", "neighbours_ang": "3 Si at 1.882, 1 Si at 1.894"}, "neighbours_ang": "3 Si at 2.142, 1 Si at 2.163", "move_off_the_site_ang": 0.0, "gap_on_a_mesh_that_misses_the_band_edges_eV": 2.38}}], "relaxation_volume_at_the_reference_from_the_cell's_pressure_r2SCAN_ang3": 15.7, "clean_fault_r2SCAN": {"energy_mJ_per_m2": 15.1, "expansion_along_the_normal_ang": 0.001, "volume_for_each_site_ang3": 10.32}, "perfect_crystal_r2SCAN": {"space_group": "P6_3mc (186)", "unstrained_cell_to_which_the_indices_refer": {"a_ang": 3.076, "b_ang": 3.076, "c_ang": 10.071, "alpha": 90.0, "beta": 90.0, "gamma": 120.0}, "bulk_modulus_at_fixed_shape_and_sites_GPa": 228, "unstrained_gap_on_its_own_denser_mesh_eV": 2.61}, "structures_r2SCAN": {"about": "The atoms are those nearest the guest, in Å from it, with z along the fault's normal.", "cell_ang": [[9.228, -5.328, 0.0], [0.0, 10.655, 0.0], [-1.538, -0.888, 30.214]], "at_a_height_of_0.94_ang": ["Si 0.000 0.000 0.000", "Si -1.745 1.008 0.737", "Si 0.000 -2.015 0.737", "Si 1.745 1.008 0.737", "Si 0.001 0.000 -2.147", "C 1.575 2.727 0.018", "C 3.149 0.000 0.018", "C -1.574 -2.727 0.019", "C 1.575 -2.727 0.018", "C -3.149 0.000 0.019", "C -1.574 2.727 0.018", "C -1.578 -0.911 -2.572", "C 0.001 1.823 -2.572", "C 1.579 -0.911 -2.572", "Si 0.000 0.000 3.162", "C -1.578 0.910 2.608", "C 0.000 -1.822 2.608", "C 1.577 0.911 2.608"], "at_the_reference": ["Si 0.000 0.000 0.000", "Si -1.743 -1.007 0.741", "Si 0.000 2.014 0.742", "Si 1.744 -1.007 0.742", "Si -0.001 -0.001 -2.148", "C 1.576 0.910 -2.564", "C -1.579 0.910 -2.564", "C -0.001 -1.823 -2.564", "C 1.574 2.727 0.023", "C 3.149 -0.001 0.023", "C -1.576 -2.727 0.023", "C 1.575 -2.727 0.023", "C -3.149 -0.001 0.023", "C -1.574 2.727 0.023", "Si 0.000 0.000 3.161", "C -1.577 -0.911 2.613", "C 0.001 1.821 2.614", "C 1.578 -0.911 2.614"]}, "run_times": ["r²SCAN relaxation of the perfect crystal, in VASP (8 atoms): 614 s on 16 vCPUs (AMD EPYC).", "r²SCAN relaxation of a fault, with single points of it and of the perfect crystal, in VASP (24 atoms): 473 s on 32 vCPUs (AMD EPYC).", "a search of a guest's sites and forms on the learned potential PET-MAD (288 atoms): 229 s on 16 vCPUs (AMD EPYC).", "r²SCAN runs of the wide cell without a guest, in VASP, 2 runs (288 atoms): 1,019 to 6,084 s each on 32 vCPUs (AMD EPYC).", "r²SCAN relaxation and single point of a guest at one site, in VASP, 6 runs (288 atoms): 3,757 to 5,757 s each on 32 vCPUs (AMD EPYC, Intel Xeon).", "HSE06 single points on r²SCAN's structures, in VASP, 3 runs (288 atoms): 2,359 to 2,985 s each on 32 vCPUs (AMD EPYC, Intel Xeon).", "PBEsol search for the perfect crystal's volume, in VASP (8 atoms): 41 s on 16 vCPUs (AMD EPYC).", "PBEsol single points on r²SCAN's structures, in VASP, 3 runs (288 atoms): 355 to 548 s each on 32 vCPUs (AMD EPYC)."]}